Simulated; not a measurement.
{"series": "Adsorption of H2S on monoclinic ZrO₂(-111)", "what_changes": "how the surface is ended", "about": "These values are gathered from the members' own records, and the series may have further members that aren't given here. A pair of members is compared in the methods that have both. The methods disagree on it if two put it in opposite orders, each by more than any stated margin, and it's otherwise too close to tell if one is within that margin. Signs are counted likewise. A percentage is null where the mean size is within the margin. Agreement between methods doesn't show that they're right.", "quantities": [{"quantity": "adsorption energy, in eV", "methods_and_checks": ["Plane-wave PAW DFT, with one adsorbate in a periodic slab's cell. A learned potential proposed the poses, r²SCAN+rVV10 relaxed the best, and the other functionals took its lowest structure, which they relaxed again on metals and left as it was elsewhere, so another form may be lower in them. Each value is for the lowest structure found in which the adsorbate stays whole, counted from the clean slab and the free adsorbate, and is negative for binding. A member that reacted in every start, or in effect in its lowest structure, is missing. Reactions weren't searched for and no barrier was calculated, so a member with no remark on a lower product may be only metastable too. Members can also differ in their cell, as each one's coverage shows, and unlike surfaces in their slab's thickness and in how fully they're ended."], "members": [{"member": "bare monoclinic ZrO₂(-111)", "note": "0.8 per nm²; S bonded to the surface's Zr at 2.85 Å, hydrogen-bonded; the search also met a lower product of a reaction, at -1.52 eV in r²SCAN+rVV10; its class is unchecked against measurements", "r²SCAN+rVV10": -0.84, "rev-vdW-DF2": -0.75, "RPBE-D3": -0.67, "HSE06-D3": -0.89, "ωB97M-V": -0.79}, {"member": "fluorinated monoclinic ZrO₂(-111), with 18.0 F per nm²", "note": "0.8 per nm²; S bonded to the surface's Zr at 2.97 Å, with 1 Zr–F bond of the slab opened; counted from a metastable form of the clean slab; its class is unchecked against measurements", "r²SCAN+rVV10": -0.64, "rev-vdW-DF2": -0.54, "RPBE-D3": -0.41, "HSE06-D3": -0.74, "ωB97M-V": -0.63}, {"member": "hydroxylated monoclinic ZrO₂(-111), with 4.5 bridging OH per nm²", "note": "0.8 per nm²; S bonded to the surface's Zr at 2.92 Å, hydrogen-bonded; the search also met a lower product of a reaction, at -1.19 eV in r²SCAN+rVV10; its class is unchecked against measurements", "r²SCAN+rVV10": -0.72, "rev-vdW-DF2": -0.63, "RPBE-D3": -0.61, "HSE06-D3": -0.79, "ωB97M-V": -0.71}, {"member": "hydroxylated monoclinic ZrO₂(-111), with 2.3 terminal OH, 2.3 bridging OH and 2.3 H₂O per nm²", "note": "0.8 per nm²; S bonded to the surface's Zr at 2.91 Å, hydrogen-bonded; its class is unchecked against measurements", "r²SCAN+rVV10": -0.68, "rev-vdW-DF2": -0.59, "RPBE-D3": -0.53, "HSE06-D3": -0.73, "ωB97M-V": -0.66}], "agreement": {"margin": 0.05, "all methods": {"on_each_member's_sign": {"agree": 4, "disagree": 0}, "on_each_pair's_order": {"agree": 3, "disagree": 0, "too_close_to_tell": 3}}, "rev-vdW-DF2 against r²SCAN+rVV10": {"on_each_member's_sign": {"agree": 4, "disagree": 0}, "on_each_pair's_order": {"agree": 4, "disagree": 0, "too_close_to_tell": 2}, "mean_difference": 0.0925, "mean_absolute_difference_as_percent_of_the_mean_size": 12.8, "mean_absolute_difference_in_changes_between_members_as_percent_of_their_mean_size": 4.7}, "RPBE-D3 against r²SCAN+rVV10": {"on_each_member's_sign": {"agree": 4, "disagree": 0}, "on_each_pair's_order": {"agree": 4, "disagree": 0, "too_close_to_tell": 2}, "mean_difference": 0.165, "mean_absolute_difference_as_percent_of_the_mean_size": 22.9, "mean_absolute_difference_in_changes_between_members_as_percent_of_their_mean_size": 59.4}, "HSE06-D3 against r²SCAN+rVV10": {"on_each_member's_sign": {"agree": 4, "disagree": 0}, "on_each_pair's_order": {"agree": 3, "disagree": 0, "too_close_to_tell": 3}, "mean_difference": -0.0675, "mean_absolute_difference_as_percent_of_the_mean_size": 9.4, "mean_absolute_difference_in_changes_between_members_as_percent_of_their_mean_size": 26.6}, "ωB97M-V against r²SCAN+rVV10": {"on_each_member's_sign": {"agree": 4, "disagree": 0}, "on_each_pair's_order": {"agree": 4, "disagree": 0, "too_close_to_tell": 2}, "mean_difference": 0.0225, "mean_absolute_difference_as_percent_of_the_mean_size": 3.1, "mean_absolute_difference_in_changes_between_members_as_percent_of_their_mean_size": 20.3}}}]}